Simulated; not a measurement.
{"subject": "Segregation of Zn to the Σ7 (321)[-111] symmetric tilt boundary of Rh (fcc)", "series": ["Guests at the Σ7 (321)[-111] symmetric tilt boundary of Rh (fcc), in which the guest changes", "Zn at the grain boundaries of Rh (fcc), in which the boundary changes", "Zn at the Σ7 (321)[-111] symmetric tilt boundary of fcc metals, in which the host changes"], "method": "Plane-wave PAW r²SCAN, at a cutoff of 450 eV, with no spin–orbit coupling, zero-point energy or entropy. The periodic cell has 144 sites and one guest for every 0.81 nm² of the boundary, 8.5 Å from its images. Its size is fixed, and its second boundary, whose atoms are held, is 12.4 Å away. The learned potential PET-MAD proposed forms at the boundary from 22 starts. r²SCAN relaxed 7 of those forms, mostly the likeliest to be lowest. The perfect crystal, in a cell of 108 sites, was searched likewise. The starts had the guest both on sites and in holes, and an atom that it replaces goes to the perfect crystal. A guest beside a vacancy wasn't tried, and a large one may lie lower there. Relaxations ran to 0.015 eV/Å, looser than the program's default, on 5 k-points with a Gaussian smearing of 0.25 eV. Each energy is a single point on 29 k-points, at a smearing of 0.15 eV, with a search for lower electronic states, extrapolated to no smearing. In those the program solves a few k-points and interpolates to the rest, which isn't its default, and the search's trials take a coarser mesh. The other cells' meshes are about as dense. The other methods are such single points on r²SCAN's lowest structures, scaled to their own volume of Rh: PBEsol (360 eV, lengths × 0.9943) and RPBE (360 eV, lengths × 1.0142). Neighbours are an element's atoms up to 1.25 times as far as its nearest. A segregation energy is a form's energy less that of the guest's lowest form in the perfect crystal, so a negative one means that the boundary binds it. Whether the guest would dissolve or precipitate isn't tested.", "known_errors": "In our tests on 14 cases in metals, twice the area moved the lowest segregation energy by 0.04 eV on average (6% of the mean size, and at most 0.20 eV), and the change in the work of separation by 0.05 eV on average (5% of the mean size, and at most 0.39 eV). Harder searches on other potentials found a form over 0.05 eV lower, in the bulk or at the boundary, in none of 40 random cases, and on the faces in 1 of 40.", "lab_check": "This sort missed its lab check, of segregation energies in metals. Differences between guests' enthalpies in one metal were off by 0.43 eV, or 139% of their measured size. The median of three of our higher-energy boundaries stood for a polycrystal. Ours is the lowest site's energy at 0 K, while a measurement is made hot, and averages over many sites.", "clean_boundary": {"method": "r²SCAN", "crystal": "fcc", "sigma": 7, "disorientation_deg": 38.21, "energy_J_m2": 1.349, "excess_volume_A": 0.25, "work_of_separation_J_m2": 4.01, "roomiest_hole_radius_A": 2.13, "roomiest_hole_radius_in_the_bulk_A": 1.9, "repeat_in_coincidence_cells": 1, "found_by": "A search of 1,778 trials on interatomic potentials, ranked by the learned PET-MAD, varied the grains' slide, the boundary's number of atoms and its repeat, at the crystal's composition. r²SCAN relaxed the lowest candidates, and this is the lowest of those that ended soundly, or the simplest that ties with it."}, "in_the_perfect_crystal": [{"form": "in place of Rh", "r²SCAN": {"site_without_the_guest": {"neighbours": "12 Rh at a mean 2.69 Å", "Voronoi_volume_A3": 13.7}, "guest_to_neighbours_A": {"Rh": [2.69, 2.69, 2.69, 2.69, 2.69, 2.69, 2.69, 2.69, 2.69, 2.69, 2.69, 2.69]}, "guest_Voronoi_volume_A3": 13.7, "largest_move_of_the_host_A": 0.01, "guest_Bader_charge_e": 0.52}}], "at_the_boundary": [{"form": "in place of Rh, 0.5 Å from the plane", "such_places_per_nm2": 7.4, "r²SCAN": {"site_without_the_guest": {"neighbours": "9 Rh at a mean 2.58 Å", "Voronoi_volume_A3": 14.0}, "guest_to_neighbours_A": {"Rh": [2.47, 2.53, 2.55, 2.56, 2.57, 2.58, 2.62, 2.62, 2.71]}, "guest_Voronoi_volume_A3": 13.9, "largest_move_of_the_host_A": 0.07, "guest_Bader_charge_e": 0.42, "segregation_energy_eV": -0.14}}, {"form": "in place of Rh, 3.4 Å from the plane", "such_places_per_nm2": 7.4, "r²SCAN": {"site_without_the_guest": {"neighbours": "12 Rh at a mean 2.70 Å", "Voronoi_volume_A3": 13.9}, "guest_to_neighbours_A": {"Rh": [2.68, 2.68, 2.69, 2.69, 2.7, 2.7, 2.7, 2.7, 2.71, 2.72, 2.72, 2.75]}, "guest_Voronoi_volume_A3": 14.0, "largest_move_of_the_host_A": 0.02, "guest_Bader_charge_e": 0.52, "segregation_energy_eV": -0.1}}, {"form": "in place of Rh, 2.4 Å from the plane", "such_places_per_nm2": 7.4, "r²SCAN": {"site_without_the_guest": {"neighbours": "11 Rh at a mean 2.67 Å", "Voronoi_volume_A3": 14.2}, "guest_to_neighbours_A": {"Rh": [2.61, 2.62, 2.65, 2.65, 2.66, 2.67, 2.68, 2.68, 2.71, 2.71, 2.73]}, "guest_Voronoi_volume_A3": 14.2, "largest_move_of_the_host_A": 0.03, "guest_Bader_charge_e": 0.5, "segregation_energy_eV": -0.05}}, {"form": "in place of Rh, 0.8 Å from the plane (the roomiest site)", "such_places_per_nm2": 7.4, "r²SCAN": {"site_without_the_guest": {"neighbours": "10 Rh at a mean 2.68 Å", "Voronoi_volume_A3": 14.9}, "guest_to_neighbours_A": {"Rh": [2.48, 2.53, 2.55, 2.61, 2.62, 2.71, 2.75, 2.8, 2.92, 2.92]}, "guest_Voronoi_volume_A3": 15.0, "largest_move_of_the_host_A": 0.08, "guest_Bader_charge_e": 0.49, "segregation_energy_eV": -0.05}}, {"form": "in place of Rh, 1.4 Å from the plane", "such_places_per_nm2": 7.4, "r²SCAN": {"site_without_the_guest": {"neighbours": "11 Rh at a mean 2.69 Å", "Voronoi_volume_A3": 14.5}, "guest_to_neighbours_A": {"Rh": [2.54, 2.6, 2.61, 2.62, 2.66, 2.7, 2.71, 2.71, 2.74, 2.81, 2.91]}, "guest_Voronoi_volume_A3": 14.5, "largest_move_of_the_host_A": 0.07, "guest_Bader_charge_e": 0.46, "segregation_energy_eV": -0.04}}, {"form": "in place of Rh, 1.9 Å from the plane", "such_places_per_nm2": 7.4, "r²SCAN": {"site_without_the_guest": {"neighbours": "12 Rh at a mean 2.74 Å", "Voronoi_volume_A3": 14.5}, "guest_to_neighbours_A": {"Rh": [2.64, 2.64, 2.66, 2.69, 2.69, 2.7, 2.71, 2.72, 2.72, 2.73, 2.87, 3.16]}, "guest_Voronoi_volume_A3": 14.7, "largest_move_of_the_host_A": 0.03, "guest_Bader_charge_e": 0.51, "segregation_energy_eV": -0.04}}, {"form": "in place of Rh, 3.0 Å from the plane (the tightest site)", "such_places_per_nm2": 7.4, "r²SCAN": {"site_without_the_guest": {"neighbours": "12 Rh at a mean 2.67 Å", "Voronoi_volume_A3": 13.5}, "guest_to_neighbours_A": {"Rh": [2.6, 2.63, 2.65, 2.65, 2.65, 2.66, 2.67, 2.68, 2.7, 2.7, 2.71, 2.77]}, "guest_Voronoi_volume_A3": 13.5, "largest_move_of_the_host_A": 0.04, "guest_Bader_charge_e": 0.51, "segregation_energy_eV": 0.01}}], "lowest_form": {"segregation_energy_eV": {"r²SCAN": -0.14, "PBEsol": -0.22, "RPBE": -0.14}, "agreement": "The methods agree on the sign. In r²SCAN, PBEsol and RPBE the boundary binds the guest. They span 0.08 eV, or 36% of the largest."}, "cohesion": {"method": "The cell is parted at the weakest cut that was found for the clean boundary (others may be as weak) by 13 Å of vacuum, with a dipole correction, and relaxed. The change in the work of separation is the guest's energy on the faces less that in its lowest form at the boundary (Rice and Wang's measure), so a positive one strengthens it and a negative one embrittles it. This is ideal brittle parting, with no plasticity, and it matters only as far as the guest gathers there. r²SCAN relaxed 3 of the potential's forms on the faces.", "lab_check": "This sort passed its lab check, of the sign of a guest's effect on cohesion in metals. Most of those measurements are loose, and the size of the change is unchecked.", "doubts": ["Some of these results are doubtful; see the notes after them."], "with_the_guest_in_its_lowest_form_on_or_just_under_either_face": {"form": "in place of Rh, in the outermost plane of a face", "r²SCAN": {"site_without_the_guest": {"neighbours": "6 Rh at a mean 2.62 Å"}, "guest_to_neighbours_A": {"Rh": [2.57, 2.57, 2.59, 2.66, 2.66, 2.7]}, "largest_move_of_the_host_A": 0.05, "guest_Bader_charge_e": 0.36, "change_in_work_function_eV": 0.01, "segregation_energy_eV": -0.91}, "change_in_work_of_separation_eV_per_guest": {"r²SCAN": -0.77, "PBEsol": -0.91, "RPBE": -0.78}, "at_this_coverage": {"r²SCAN": {"J_m2": -0.15, "percent_of_the_clean_work": -3.8}}, "agreement": "The methods agree on the sign. In r²SCAN, PBEsol and RPBE it lowers the work of separation of the boundary. They span 0.14 eV, or 15% of the largest."}, "with_the_guest_left_where_that_cut_finds_it": "the same form", "notes_on_the_results": {"doubts": ["In r²SCAN, on the faces, the cell without the guest is magnetic, which may be an artefact."]}}, "structure": {"about": "The lowest form at the boundary, relaxed in r²SCAN, in Å, from the guest outwards. The boundary is normal to z.", "cell": [[8.777, -4.105, 0.0], [2.194, 8.21, 0.0], [0.0, 0.0, 24.875]], "atoms": "Zn 0.00 0.00 0.00; Rh -1.35 -1.61 1.30; Rh -0.25 2.49 -0.35; Rh -1.22 1.21 1.87; Rh 2.08 1.21 -0.87; Rh 1.96 -1.64 -0.33; Rh -0.15 0.87 -2.43; Rh -0.16 -1.79 -1.90; Rh 1.00 -0.31 2.41; Rh -2.32 -0.33 -1.36; Rh 3.24 -0.02 1.04; Rh -3.37 -0.02 1.05; Rh 2.04 -0.60 -2.89; Rh 0.96 -2.90 1.90; Rh -2.34 2.30 -1.91; Rh -2.34 -2.92 -0.88; Rh 0.94 2.31 2.92; Rh -1.22 -0.60 3.89; Rh 3.04 2.46 1.36; Rh 1.04 4.09 1.04; Rh 2.04 2.02 -3.41; Rh 4.26 -0.32 -1.39; Rh -3.54 2.46 1.37; Rh 2.05 -3.23 -2.42; Rh -0.16 -0.90 -4.44; Rh -0.14 3.49 -2.90; Rh -2.35 0.55 -3.92; Rh -2.34 -2.07 -3.42; Rh -0.13 -4.42 -1.38; Rh 2.12 -4.13 -0.01; Rh -1.20 3.80 2.39; Rh 3.15 -1.79 2.94; Rh -2.28 4.07 -0.01; Rh -4.52 1.21 -0.86; Rh 3.16 0.87 3.46; Rh -3.43 -1.79 2.93; Rh -1.23 -3.23 3.44; Rh -4.64 -1.65 -0.33; Rh -3.42 0.87 3.46; Rh 0.96 -2.07 4.45; Rh -1.24 2.03 4.44; Rh 0.95 0.57 4.95; Rh 4.24 2.31 -1.91; Rh -0.15 1.74 -4.96; Rh -0.15 -3.55 -3.93; Rh -4.54 -0.62 -2.90; Rh 4.23 0.56 -3.93; Rh 2.05 0.28 -5.44; Rh 4.24 -2.08 -3.42; Rh 2.04 -2.36 -4.95; Rh 3.18 -4.41 2.41; Rh -2.35 3.20 -4.45; Rh -2.34 4.96 -2.44; Rh 0.97 -4.70 3.92; Rh -3.42 3.51 3.92; Rh 3.15 -0.89 5.48; Rh 0.95 3.21 5.47; Rh -3.43 -0.89 5.47; Rh -2.35 -1.20 -5.97; Rh -1.24 -2.35 5.97; Rh -1.23 0.28 6.45; Rh -3.42 5.33 1.89; Rh 3.15 -3.54 4.95; Rh -1.24 4.67 4.94; Rh 2.04 2.91 -5.96; Rh -0.14 -0.03 -6.96; Rh 3.15 1.75 5.97; Rh -0.15 4.38 -5.44; Rh -0.15 -2.67 -6.46; Rh 2.05 -5.00 -4.45; Rh -2.34 1.43 -6.46; Rh -4.53 0.28 -5.44; Rh -3.44 1.75 5.98; Rh -4.54 -2.36 -4.96; Rh 0.95 -1.20 7.00; Rh 5.35 2.04 4.44; Rh 4.23 -1.21 -5.97; Rh 0.96 -3.82 6.46; Rh -1.24 2.90 6.99; Rh 0.96 1.44 7.48; Rh 4.24 1.43 -6.46; Rh 2.05 -1.49 -7.48; Rh -0.15 2.61 -7.48; Rh 2.05 1.15 -7.99; Rh 2.05 -4.13 -6.96; Rh -2.34 4.08 -6.96; Rh -3.43 4.39 6.46; Rh 3.15 -2.67 7.48; Rh 3.15 -0.02 7.98; Rh -3.43 -2.67 7.48; Rh -3.43 -0.03 7.98; Rh -1.24 -1.49 8.50; Rh -2.34 -2.96 -7.99; Rh -2.35 -0.32 -8.52; Rh -4.53 -1.49 -7.48; Rh 0.96 4.08 7.98; Rh -0.16 -1.79 -8.98; Rh -1.24 1.15 9.01; Rh -4.53 1.15 -7.99; Rh 3.14 -5.31 7.00; Rh 3.15 2.62 8.51; Rh 4.23 -0.32 -8.52; Rh 0.95 -2.95 9.01; Rh -3.43 2.62 8.50; Rh -0.14 0.87 -9.50; Rh -2.35 2.31 -8.98; Rh 0.94 -0.32 9.54; Rh -0.16 -4.43 -8.52; Rh 4.23 2.31 -8.98; Rh 2.02 -0.61 -10.02; Rh 2.05 -3.24 -9.50; Rh 0.94 2.31 10.00; Rh -1.25 3.78 9.54; Rh -0.18 3.49 -10.02; Rh 3.14 -1.79 10.00; Rh -3.44 -1.79 10.00; Rh 2.04 1.97 -10.55; Rh 3.14 -4.43 9.54; Rh -2.34 4.97 -9.50; Rh -3.44 5.26 9.01; Rh -2.35 -2.14 -10.55; Rh 3.15 0.87 10.52; Rh -4.57 -0.61 -10.02; Rh -1.24 -3.24 10.52; Rh -3.43 0.87 10.52; Rh -1.28 -0.61 11.05; Rh -2.23 0.72 -11.08; Rh -0.22 -0.90 -11.40; Rh 4.23 -2.14 -10.55; Rh -0.04 -3.38 -11.08; Rh -1.25 1.97 11.57; Rh 0.94 -2.14 11.57; Rh 4.35 0.72 -11.08; Rh 0.92 -4.72 11.05; Rh -2.42 3.21 -11.40; Rh -3.47 3.49 11.05; Rh 1.06 0.72 12.10; Rh 1.97 -5.00 -11.40; Rh 3.07 -0.90 12.42; Rh 0.87 3.21 12.42; Rh 5.33 1.97 11.57; Rh -3.51 -0.90 12.42; Rh 3.25 -3.38 12.10; Rh -1.13 4.83 12.10"}, "run_times": ["relaxations with the learned potential PET-MAD, which propose the guest's sites, 3 runs (108 to 144 atoms): 60 to 154 s each on 16 vCPUs (AMD EPYC, Intel Xeon).", "r²SCAN relaxation, 12 runs (108 to 144 atoms): 100 to 749 s each on 8 vCPUs (AMD EPYC, Intel Xeon).", "r²SCAN single point, with a search for lower electronic states, in the DFT code, 3 runs (108 to 144 atoms): 33 to 125 s each on one H200.", "r²SCAN single point, with a search for lower electronic states, in the DFT code, 9 runs (108 to 144 atoms): 470 to 1,452 s each on 16 vCPUs (AMD EPYC, Intel Xeon).", "PBEsol stresses of the perfect crystal, for its lattice, in the DFT code (1 atoms): 6 s on 16 vCPUs (AMD EPYC).", "PBEsol single point, with a search for lower electronic states, in the DFT code, 2 runs (108 atoms): 144 to 248 s each on 8 vCPUs (AMD EPYC).", "RPBE stresses of the perfect crystal, for its lattice, in the DFT code (1 atoms): 5 s on 16 vCPUs (AMD EPYC).", "RPBE single point, with a search for lower electronic states, in the DFT code, 2 runs (108 atoms): 247 to 381 s each on 8 vCPUs (AMD EPYC).", "PBEsol single point, with a search for lower electronic states, in the DFT code (144 atoms): 880 s on 16 vCPUs (Intel Xeon).", "PBEsol single point, with a search for lower electronic states, in the DFT code, 2 runs (144 atoms): 23 to 34 s each on one H200.", "RPBE single point, with a search for lower electronic states, in the DFT code (144 atoms): 808 s on 16 vCPUs (Intel Xeon).", "RPBE single point, with a search for lower electronic states, in the DFT code, 2 runs (144 atoms): 36 to 40 s each on one H200.", "r²SCAN relaxation, 4 runs (144 to 145 atoms): 844 to 2,164 s each on 16 vCPUs (AMD EPYC, Intel Xeon).", "r²SCAN relaxation, 4 runs (144 atoms): 24 to 30 s each on one H100.", "r²SCAN relaxation (144 atoms): 22 s on one H200.", "r²SCAN single point, with a search for lower electronic states, in the DFT code, 4 runs (144 atoms): 125 to 159 s each on one H100.", "PBEsol single point, with a search for lower electronic states, in the DFT code (144 atoms): 39 s on one H100.", "RPBE single point, with a search for lower electronic states, in the DFT code (144 atoms): 42 s on one H100."]}